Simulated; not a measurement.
{"formula": "Y6RuCl10", "space_group": "P-1", "property": "magnetic ground state among collinear orders", "method": {"name": "r²SCAN+rVV10", "program": "dft", "known_error": "On insulators without a U in our tests, it told rightly whether a magnet has a net moment or is an antiferromagnet in 124 of 135, missed measured ordered moments by 0.4 μB on average, and gave an order to 9 of 22 that really have none. Its competing phases and elements may have used any of our builds. Put on one zero, their energies agreed within 0.13 meV per atom in nine of ten, but about one magnetic run in fifty ended in another state."}, "notes": ["The moments are spins alone, and a site's is that within a sphere whose radius is about 0.4 of its atom's shortest bond.", "A label such as Y1 counts that element's sites, in the structure's order."], "caution": "Some of these results are doubtful; see the notes after them.", "values": {"magnetic_order": "antiferromagnetic", "kind_of_order_is_decided_in_this_method": true, "net_moment_μB_per_formula_unit": 0.0, "site_moments_μB": {"Y1": [0.1, -0.1], "Y2": [0.1, -0.1], "Y3": [0.1, -0.1], "Ru": [0.15, -0.15]}, "list_of_orders": [{"order": "the ground state's order (spins opposed in all of the Ru–Ru pairs at 7.04 Å, all at 8.68 Å and all at 8.73 Å)", "energy_meV_per_magnetic_atom": -2.7}, {"order": "spins opposed in all of the Ru–Ru pairs at 7.04 Å, none at 8.68 Å and all at 8.73 Å", "energy_meV_per_magnetic_atom": -2.6}, {"order": "spins opposed in none of the Ru–Ru pairs at 7.04 Å, all at 8.68 Å and all at 8.73 Å", "energy_meV_per_magnetic_atom": -2.4}, {"order": "spins opposed in none of the Ru–Ru pairs at 7.04 Å, none at 8.68 Å and all at 8.73 Å", "energy_meV_per_magnetic_atom": -2.0}, {"order": "parallel spins (0.1 μB on Ru)", "energy_meV_per_magnetic_atom": 0}]}, "structure": {"cell": {"a": 7.05, "b": 8.691, "c": 8.671, "alpha": 109.95, "beta": 97.19, "gamma": 107.37}, "sites": [["Y", "2i", 0.0205, 0.6864, 0.8936], ["Y", "2i", 0.1343, 0.0496, 0.7498], ["Y", "2i", 0.3884, 0.1551, 0.2013], ["Ru", "1a", 0, 0, 0], ["Cl", "2i", 0.0956, 0.373, 0.8323], ["Cl", "2i", 0.1919, 0.7306, 0.6343], ["Cl", "2i", 0.2572, 0.0804, 0.4606], ["Cl", "2i", 0.3738, 0.4743, 0.2863], ["Cl", "2i", 0.4464, 0.8221, 0.0793]], "relaxed_in": "r²SCAN+rVV10", "starting_structure": "a guess, made by putting other elements into another crystal's structure, and relaxing or resizing it with learned potentials"}, "ground_state": {"method": "r²SCAN+rVV10", "program": "dft", "energy_above_hull_meV_per_atom": 23}, "notes_on_the_results": {"notes": ["By their coarse meshes of k-points, the list's energies can be several meV off.", "Spins are opposed in all of the Ru–Y2 pairs at 2.59 Å and in all of the Ru–Y1 pairs at 2.62 Å. The pairs that Cl bridges at over 140° are Y–Cl–Y at 5.55 to 5.72 Å (173 to 178°), all opposed. With its spins parallel, the net moment is 2.00 μB per formula unit, which counts the spin outside the spheres too.", "This is the lowest state found from nine collinear starts. The list's distances and energies, per Y or Ru atom, are from rougher runs with fewer k-points, on the structure relaxed from parallel spins. With the two compared states relaxed and with the full k-points, this state lies 3.4 meV per Y or Ru atom below parallel spins. The list leaves out further states, from −0.7 up.", "In r²SCAN+rVV10, a gap as narrow as this crystal's is often half the real one, or less."]}}